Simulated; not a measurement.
{"formula": "NaOsO2F2", "space_group": "P2_1/c", "property": "orbital make-up of the electronic states", "method": {"name": "r²SCAN, with Löwdin's projections of the states", "program": "our DFT code", "known_error": "In our tests on 61 crystals, our DFT code and VASP agreed within 0.05 eV on a centre and 1 point on a share nine times in ten, but another choice of orbitals often changes a share by 10 to 60% of itself, and typically moves a centre by 0.1 eV, or by 0.3 for an early metal's d and 0.7 for a metal's p."}, "notes": ["Our DFT code projects the states on free atoms' orbitals, made orthogonal by Löwdin's method, and our own script averages over energy, so counts and shares are approximate.", "A shell's centre is the mean energy of the middle 80% of its filled states, over all its element's atoms, and its marks are the means around their 10% and 90% points. Its count includes its share of the bonds, so a formally empty shell has one too.", "What a shell has below the lowest energy that is counted, as in the 2s bands of N, O and F, is left out, so its count can be short.", "Energies are from the valence-band top, and states are counted down to −12 eV. A shell may have gaps between its marks, so its centre is a mean and needn't be a level. Weight in a distant band can pull a mark far out, and the centre too.", "The shares of the highest filled and the lowest empty state are means over any states that are degenerate with them. Those within 0.3 eV can differ, since a flatter band nearby can outweigh that state.", "The rest of the states lies in shells that aren't named, such as most elements' outer s, or in no orbital, as between the atoms. Most metals' empty p shells aren't projected on, so their neighbours' counts and shares take in part of that weight.", "These states are calculated without spin–orbit coupling, which would split Os 5d.", "The remaining notes are on the crystal's structure and ground state.", "With spin–orbit coupling a gap in r²SCAN is usually too narrow, so it needn't be nearer the real one than the gap without.", "The magnetic orders were compared without spin–orbit coupling, which is strong on Os, and can change which is lowest.", "r²SCAN can choose the wrong magnetic order, or give one to a crystal that really has none."], "caution": "The crystal's structure or ground state is in some doubt; see the notes after the results.", "structure": {"cell": {"a": 7.923, "b": 5.312, "c": 7.27, "beta": 100.98}, "sites": [["Na", "4e", 0.1393, 0.2092, 0.3895], ["Os", "4e", 0.3475, 0.7351, 0.2082], ["O", "4e", 0.3299, 0.6498, 0.9506], ["O", "4e", 0.4614, 0.0604, 0.7989], ["F", "4e", 0.1263, 0.543, 0.189], ["F", "4e", 0.1932, 0.0243, 0.1223]], "relaxed_in": "r²SCAN", "starting_structure": "a guess, made by putting other elements into another crystal's structure, and relaxing or resizing it with learned potentials"}, "values": {"filled_shells": {"Os 5d": {"electrons_per_atom": 5.3, "centre_eV": -4.73, "lower_mark_eV": -8.3, "upper_mark_eV": -0.5}, "O 2p": {"electrons_per_atom": 4.8, "centre_eV": -4.8, "lower_mark_eV": -8.1, "upper_mark_eV": -1.8}, "F 2p": {"electrons_per_atom": 5.6, "centre_eV": -5.11, "lower_mark_eV": -6.9, "upper_mark_eV": -3.7}}, "shares_within_0.3_eV_of_the_valence_band_top_percent": {"Os 5d": 51, "O 2p": 42, "F 2p": 4, "the rest": 3}, "shares_within_0.3_eV_of_the_conduction_band_bottom_percent": {"Os 5d": 65, "O 2p": 25, "F 2p": 6, "the rest": 5}, "shares_of_the_highest_filled_state_percent": {"Os 5d": 48, "O 2p": 46, "F 2p": 3, "the rest": 3}, "shares_of_the_lowest_empty_state_percent": {"Os 5d": 67, "O 2p": 21, "F 2p": 7, "the rest": 5}}, "ground_state": {"method": "r²SCAN", "program": "our DFT code", "energy_above_hull_meV_per_atom": 0, "magnetic_order": "antiferromagnetic"}, "notes_on_the_results": {"notes": ["The remaining notes are on the crystal's structure and ground state.", "Without a U, the gap in r²SCAN of a compound with moments on an open d shell can be several times too narrow."]}, "run_times": {"this_property": ["Our DFT code, r²SCAN single point with density of states (24 atoms, 96 k-points, 616-point k-mesh for the density of states, spin-polarised): 3.9 min on 16 vCPUs (Intel Xeon)."]}}